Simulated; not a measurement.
{"material": "F-43m ZnSe(110) on Pmc2₁ ScAlN₂(110) [wurtzite (10-10)]", "family": "junctions of semiconductors and insulators", "design": {"substrate": "ScAlN2", "film": "ZnSe", "fit": 1}, "method": "One abrupt interface between two stoichiometric slabs in vacuum, at 0 K, with the film strained to the substrate. Indices are on the axes of each space group's standard setting. Each crystal was relaxed beforehand in r²SCAN+rVV10 in VASP. The learned potential PET-MAD ranked its faces and endings, and with D3 chose the arrangement, and but for magnetic metals and some other magnets set the film's thinning and inner displacements and each slab's far face, which DFT holds as they are. r²SCAN+rVV10 in our DFT code (PAW, 480 eV, dipole correction) relaxed up to 6 Å on each side of the interface, and the same atoms of each slab alone, for up to three pairs of endings. The values are those of the pair with the highest work of separation less the cost of its two cuts, which is the potential's less what the bare slabs gain in DFT. Band edges are those of the unstrained bulk crystals in HSE06, plus any spin–orbit shift from r²SCAN in VASP, lined up by the atoms' potentials in each slab's middle, and followed to the interface along any field there.", "check_against_measurements": {"summary": "The valence offsets were compared with published measurements on 103 pairs, whatever face was measured, and the conduction offsets on 40, many of them derived from measured gaps. They were 0.91 and 0.93 eV off (root mean square). Half of the valence offsets were within 0.38 eV, but 19 missed by over 1 eV, and the worst by 3.9 eV. Sorted afterwards, those with a face that is said to be made neutral by a partly filled plane, or with a warning of a field, did no better than predicting no change, and those with a gap of over 6 eV were about 1.2 eV off. The work and the dipole are unchecked. About a fifth of the library was added after this comparison: most of its magnets, ordered alloys and semimetals, every crystal of over 24 atoms, and those with Pr, Nd or a noble gas.", "properties": {"valence offset": {"bar": "missed, with a mean error in a change of 0.92 eV, against a bar of 0.35 and 1.76 for predicting no change", "least_change_taken_as_resolved": "0.95 eV"}, "conduction offset": {"bar": "missed, with a mean error in a change of 0.70 eV, against a bar of 0.35 and 1.42 for predicting no change", "least_change_taken_as_resolved": "0.95 eV"}}}, "known_limit": "Our DFT code often warns that a k-mesh, which is shifted off Γ, lacks the crystal's symmetry. For 107 bulk crystals with that warning, the HSE06 gaps were within 0.1 eV of VASP's. Its effect on the slabs is untested.", "warnings": ["ScAlN₂ is a small ordered cell, which stands for a crystal whose mixed atoms are usually disordered. Its gap and band edges may differ from a random one's by a few tenths of an eV.", "Nothing tests how far the two crystals would react in time, or whether this interface could be grown. Other faces, endings or oxygen contents can give very different values."], "caution": "Some of these results are doubtful; see the notes after them.", "substrate": {"formula": "ScAlN2", "space_group": "Pmc2_1", "lattice_lengths_A": [3.322, 5.916, 4.934], "face": "(110)", "cells_in_the_ending": 1, "outer_planes_before_relaxing": "ScAlN₂, ScAlN₂ at 1.0 Å, ScAlN₂ at 3.0 Å", "on_the_relaxed_bare_face": "each element's outermost atom lies at a depth of 0.0 Å for Sc, 0.1 Å for N and 0.5 Å for Al", "hse06_gap_eV": 4.21, "r2scan_rvv10_gap_without_spin_orbit_coupling_eV": 3.37, "spin_orbit_coupling_included": false, "bare_ionisation_energy_eV": 5.17, "bare_electron_affinity_eV": 0.96}, "film": {"formula": "ZnSe", "space_group": "F-43m", "lattice_lengths_A": [5.645, 5.645, 5.645], "face": "(110)", "cells_in_the_ending": 1, "outer_planes_before_relaxing": "ZnSe, ZnSe at 2.0 Å", "on_the_relaxed_bare_face": "each element's outermost atom lies at a depth of 0.0 Å for Se and 0.6 Å for Zn", "note": "The lattice lengths are the unstrained crystal's, and the bare levels the strained film's.", "hse06_gap_eV": 2.34, "r2scan_rvv10_gap_without_spin_orbit_coupling_eV": 1.87, "spin_orbit_coupling_included": true, "bare_ionisation_energy_eV": 6.16, "bare_electron_affinity_eV": 3.82}, "fit": "3 cells of ZnSe(110) on 2 of ScAlN₂(110), with [1-1-2] along [1-10], in 66.9 Å² and 172 atoms; the film is strained by +0.9% and −1.9% in the plane and +0.6% along its normal", "values": {"valence_offset_eV": 0.91, "conduction_offset_eV": -0.96, "work_of_separation_J_per_m2": 1.05, "shortest_distance_across_A": 1.97, "interface_dipole_eV": 1.9, "alignment": "straddling (type I), with the lower conduction edge in ZnSe and the higher valence edge in ZnSe"}, "standard_errors": {}, "definitions": {"valence_offset_eV": "The film's valence edge less the substrate's.", "conduction_offset_eV": "The film's conduction edge less the substrate's.", "work_of_separation_J_per_m2": "The energy to part the interface into two relaxed slabs, with the film still strained.", "shortest_distance_across_A": "The shortest distance between an atom of the substrate and one of the film.", "interface_dipole_eV": "How far joining raises the film's levels against the substrate's, from where a common vacuum level puts them."}, "search": ["the learned potential PET-MAD, with D3's dispersion, relaxed 32 placings, and has a work of separation of 1.11 J/m² for this one", "ScAlN₂ ends, before relaxing and in one cell of its face, in ScAlN₂, ScAlN₂ at 1.0 Å, ScAlN₂ at 3.0 Å", "ZnSe ends, before relaxing and in one cell of its face, in ZnSe, ZnSe at 2.0 Å", "ScAlN₂'s indices are on its ordered cell's axes, and its (110) is the (10-10) face of its parent wurtzite"], "other_endings": [], "bonding": "shortest distance across 1.97 Å (Zn–N, the film's atom first); contacts within 1.17 times their covalent radii and 0.7 Å of both atoms' shortest: Zn–N 4.5 per nm² at 1.97–2.11 Å, Se–Al 1.5 per nm² at 2.49 Å, Zn–Al 3.0 per nm² at 2.57–2.77 Å, Se–Sc 3.0 per nm² at 2.82–2.92 Å, Zn–Sc 1.5 per nm² at 3.38 Å", "structure": {"cell_A": [[0.0, 6.784, 0.0], [-9.868, 0.0, 0.0], [0.0, 0.0, 53.76]], "symbols": "N Sc Al N N Al Sc N N Sc Al N N Al Sc N N Sc Al N N Al Sc N N Sc Al N N Al Sc N N Sc Al N N Al Sc N N Sc Al N N Al Sc N N Sc Al N N Al Sc N N Sc Al N N Al Sc N N Sc Al N N Al Sc N N Sc Al N N Al Sc N N Sc Al N N Al Sc N N Sc Al N N Al Sc N N Sc Al N N Al Sc N N Sc Al N N Al Sc N Zn Se Zn Se Zn Se Zn Se Zn Se Zn Se Zn Se Zn Se Zn Se Zn Se Zn Se Zn Se Zn Se Zn Se Zn Se Zn Se Zn Se Zn Se Zn Se Zn Se Zn Se Zn Se Zn Se Zn Se Zn Se Zn Se Zn Se Zn Se Zn Se Zn Se", "substrate_atoms": 112, "positions_from_the_learned_potential_A": [[-0.44, 4.73, 7.61], [-2.42, 4.68, 7.45], [-2.27, 1.22, 7.93], [-0.53, 1.12, 7.57], [-3.0, 6.41, 8.39], [-4.9, 6.36, 8.42], [-0.01, 2.88, 8.44], [-2.77, 2.9, 8.55], [-0.33, 6.38, 10.38], [-2.48, 6.29, 10.41], [-2.37, 2.87, 10.46], [-0.5, 2.75, 10.47], [-2.96, 1.3, 11.28], [-4.86, 1.21, 11.35], [-0.01, 4.52, 11.39], [-2.78, 4.48, 11.43], [-0.31, 1.23, 13.25], [-2.47, 1.18, 13.27], [-2.38, 4.5, 13.32], [-0.5, 4.39, 13.38], [-2.96, 2.95, 14.19], [-4.84, 2.85, 14.24], [-0.0, 6.16, 14.29], [-2.77, 6.12, 14.31], [-0.31, 2.85, 16.15], [-2.47, 2.81, 16.17], [-2.38, 6.12, 16.21], [-0.5, 6.02, 16.27], [-2.96, 4.58, 17.08], [-4.84, 4.47, 17.14], [-0.0, 1.0, 17.19], [-2.77, 0.96, 17.21], [-0.31, 4.48, 19.04], [-2.47, 4.44, 19.07], [-2.38, 0.96, 19.11], [-0.5, 0.86, 19.17], [-2.96, 6.2, 19.98], [-4.84, 6.1, 20.04], [-0.0, 2.63, 20.08], [-2.77, 2.59, 20.11], [-0.32, 6.15, 21.92], [-2.48, 6.11, 21.95], [-2.38, 2.59, 22.0], [-0.5, 2.51, 22.09], [-2.95, 1.06, 22.96], [-4.83, 0.96, 22.93], [-9.86, 4.34, 22.89], [-2.79, 4.23, 22.89], [-0.32, 0.94, 24.87], [-2.52, 0.85, 24.99], [-2.41, 4.3, 24.74], [-0.52, 4.32, 24.89], [-2.86, 2.76, 25.75], [-4.72, 2.59, 25.64], [-9.56, 5.95, 26.0], [-3.15, 5.74, 25.74], [-5.37, 4.73, 7.61], [-7.35, 4.68, 7.45], [-7.2, 1.22, 7.93], [-5.46, 1.12, 7.57], [-7.93, 6.41, 8.39], [-9.83, 6.36, 8.42], [-4.94, 2.88, 8.44], [-7.7, 2.9, 8.55], [-5.26, 6.38, 10.38], [-7.41, 6.29, 10.41], [-7.3, 2.87, 10.46], [-5.43, 2.75, 10.47], [-7.9, 1.3, 11.28], [-9.79, 1.21, 11.35], [-4.94, 4.52, 11.39], [-7.71, 4.48, 11.43], [-5.24, 1.23, 13.25], [-7.4, 1.18, 13.27], [-7.31, 4.5, 13.32], [-5.43, 4.39, 13.38], [-7.9, 2.95, 14.19], [-9.78, 2.85, 14.24], [-4.94, 6.16, 14.29], [-7.71, 6.12, 14.31], [-5.24, 2.85, 16.15], [-7.4, 2.81, 16.17], [-7.31, 6.12, 16.21], [-5.43, 6.02, 16.27], [-7.9, 4.58, 17.08], [-9.78, 4.47, 17.14], [-4.94, 1.0, 17.19], [-7.71, 0.96, 17.21], [-5.24, 4.48, 19.04], [-7.4, 4.44, 19.07], [-7.31, 0.96, 19.11], [-5.43, 0.86, 19.17], [-7.9, 6.2, 19.98], [-9.78, 6.1, 20.04], [-4.94, 2.63, 20.08], [-7.71, 2.59, 20.11], [-5.24, 6.14, 21.94], [-7.4, 6.11, 21.98], [-7.31, 2.6, 21.98], [-5.43, 2.5, 22.07], [-7.92, 1.1, 22.91], [-9.79, 0.95, 22.93], [-4.94, 4.29, 22.93], [-7.72, 4.21, 22.91], [-5.24, 0.99, 24.84], [-7.4, 1.08, 24.89], [-7.35, 4.25, 24.79], [-5.49, 4.11, 24.92], [-8.08, 2.88, 25.88], [-9.84, 2.67, 25.44], [-5.21, 5.92, 25.9], [-7.59, 5.93, 25.51], [-7.19, 5.99, 45.67], [-8.19, 3.93, 46.31], [-7.45, 2.93, 44.22], [-8.28, 0.64, 44.12], [-7.43, 6.31, 42.11], [-4.97, 6.28, 42.16], [-7.44, 2.93, 40.13], [-8.28, 0.64, 40.13], [-7.44, 6.32, 38.13], [-4.99, 6.3, 38.13], [-7.44, 2.93, 36.12], [-8.28, 0.64, 36.12], [-7.44, 6.32, 34.11], [-4.99, 6.3, 34.11], [-7.4, 2.88, 32.13], [-8.27, 0.61, 32.11], [-7.33, 6.24, 30.14], [-4.93, 6.24, 29.85], [-7.63, 2.9, 27.8], [-8.39, 0.6, 28.24], [-0.61, 3.72, 45.67], [-1.62, 1.67, 46.31], [-0.87, 0.67, 44.22], [-1.7, 5.17, 44.12], [-0.85, 4.05, 42.11], [-8.26, 4.02, 42.16], [-0.86, 0.66, 40.13], [-1.7, 5.17, 40.13], [-0.86, 4.06, 38.13], [-8.28, 4.04, 38.13], [-0.86, 0.66, 36.12], [-1.7, 5.17, 36.12], [-0.86, 4.06, 34.11], [-8.28, 4.04, 34.11], [-0.85, 0.64, 32.17], [-1.73, 5.18, 32.14], [-0.64, 3.98, 30.35], [-8.13, 3.94, 30.06], [-0.75, 0.42, 28.93], [-1.14, 4.98, 28.22], [-3.9, 1.46, 45.67], [-4.91, 6.19, 46.31], [-4.16, 5.19, 44.22], [-4.99, 2.91, 44.12], [-4.14, 1.79, 42.11], [-1.68, 1.76, 42.16], [-4.15, 5.19, 40.13], [-4.99, 2.91, 40.13], [-4.15, 1.79, 38.13], [-1.7, 1.78, 38.13], [-4.15, 5.19, 36.12], [-4.99, 2.91, 36.12], [-4.15, 1.79, 34.11], [-1.7, 1.78, 34.11], [-4.22, 5.28, 31.98], [-4.98, 2.94, 32.12], [-4.38, 1.76, 30.08], [-1.88, 1.88, 30.29], [-3.11, 4.24, 27.2], [-5.13, 3.02, 28.06]], "relaxed_positions_A": [[-0.44, 4.73, 7.61], [-2.42, 4.68, 7.45], [-2.27, 1.22, 7.93], [-0.53, 1.12, 7.57], [-3.0, 6.41, 8.39], [-4.9, 6.36, 8.42], [-0.01, 2.88, 8.44], [-2.77, 2.9, 8.55], [-0.33, 6.38, 10.38], [-2.48, 6.29, 10.41], [-2.37, 2.87, 10.46], [-0.5, 2.75, 10.47], [-2.96, 1.3, 11.28], [-4.86, 1.21, 11.35], [-0.01, 4.52, 11.39], [-2.78, 4.48, 11.43], [-0.31, 1.23, 13.25], [-2.47, 1.18, 13.27], [-2.38, 4.5, 13.32], [-0.5, 4.39, 13.38], [-2.96, 2.95, 14.19], [-4.84, 2.85, 14.24], [-0.0, 6.16, 14.29], [-2.77, 6.12, 14.31], [-0.31, 2.85, 16.15], [-2.47, 2.81, 16.17], [-2.38, 6.12, 16.21], [-0.5, 6.02, 16.27], [-2.96, 4.58, 17.08], [-4.84, 4.47, 17.14], [-0.0, 1.0, 17.19], [-2.77, 0.96, 17.21], [-0.31, 4.48, 19.04], [-2.47, 4.44, 19.07], [-2.38, 0.96, 19.11], [-0.5, 0.86, 19.17], [-2.96, 6.2, 19.98], [-4.84, 6.1, 20.04], [-0.0, 2.63, 20.08], [-2.77, 2.59, 20.11], [-0.32, 6.15, 21.92], [-2.48, 6.11, 21.96], [-2.38, 2.58, 22.0], [-0.5, 2.51, 22.08], [-2.95, 1.06, 22.95], [-4.83, 0.96, 22.94], [-9.87, 4.32, 22.9], [-2.8, 4.23, 22.88], [-0.32, 0.93, 24.88], [-2.54, 0.84, 24.98], [-2.4, 4.29, 24.73], [-0.52, 4.32, 24.89], [-2.85, 2.76, 25.74], [-4.71, 2.59, 25.65], [-9.55, 5.94, 25.99], [-3.17, 5.73, 25.71], [-5.37, 4.73, 7.61], [-7.35, 4.68, 7.45], [-7.2, 1.22, 7.93], [-5.46, 1.12, 7.57], [-7.93, 6.41, 8.39], [-9.83, 6.36, 8.42], [-4.94, 2.88, 8.44], [-7.7, 2.9, 8.55], [-5.26, 6.38, 10.38], [-7.41, 6.29, 10.41], [-7.3, 2.87, 10.46], [-5.43, 2.75, 10.47], [-7.9, 1.3, 11.28], [-9.79, 1.21, 11.35], [-4.94, 4.52, 11.39], [-7.71, 4.48, 11.43], [-5.24, 1.23, 13.25], [-7.4, 1.18, 13.27], [-7.31, 4.5, 13.32], [-5.43, 4.39, 13.38], [-7.9, 2.95, 14.19], [-9.78, 2.85, 14.24], [-4.94, 6.16, 14.29], [-7.71, 6.12, 14.31], [-5.24, 2.85, 16.15], [-7.4, 2.81, 16.17], [-7.31, 6.12, 16.21], [-5.43, 6.02, 16.27], [-7.9, 4.58, 17.08], [-9.78, 4.47, 17.14], [-4.94, 1.0, 17.19], [-7.71, 0.96, 17.21], [-5.24, 4.48, 19.04], [-7.4, 4.44, 19.07], [-7.31, 0.96, 19.11], [-5.43, 0.86, 19.17], [-7.9, 6.2, 19.98], [-9.78, 6.1, 20.04], [-4.94, 2.63, 20.08], [-7.71, 2.59, 20.11], [-5.25, 6.14, 21.94], [-7.4, 6.11, 21.99], [-7.31, 2.59, 21.98], [-5.42, 2.5, 22.06], [-7.91, 1.1, 22.91], [-9.79, 0.95, 22.93], [-4.94, 4.29, 22.94], [-7.73, 4.2, 22.9], [-5.24, 0.98, 24.85], [-7.4, 1.08, 24.9], [-7.35, 4.24, 24.79], [-5.49, 4.09, 24.92], [-8.09, 2.89, 25.88], [-9.87, 2.67, 25.47], [-5.21, 5.9, 25.91], [-7.59, 5.93, 25.47], [-7.19, 6.0, 45.69], [-8.2, 3.94, 46.32], [-7.45, 2.94, 44.23], [-8.28, 0.65, 44.13], [-7.43, 6.32, 42.12], [-4.97, 6.3, 42.17], [-7.44, 2.94, 40.15], [-8.28, 0.65, 40.15], [-7.44, 6.33, 38.14], [-4.99, 6.31, 38.14], [-7.44, 2.94, 36.13], [-8.28, 0.65, 36.13], [-7.44, 6.33, 34.12], [-4.99, 6.31, 34.12], [-7.4, 2.89, 32.14], [-8.28, 0.62, 32.12], [-7.34, 6.25, 30.15], [-4.94, 6.26, 29.86], [-7.65, 2.92, 27.79], [-8.38, 0.6, 28.23], [-0.61, 3.74, 45.69], [-1.62, 1.68, 46.32], [-0.87, 0.68, 44.23], [-1.7, 5.18, 44.13], [-0.85, 4.06, 42.12], [-8.26, 4.03, 42.17], [-0.86, 0.67, 40.15], [-1.7, 5.18, 40.15], [-0.86, 4.07, 38.14], [-8.28, 4.05, 38.14], [-0.86, 0.67, 36.13], [-1.7, 5.18, 36.13], [-0.86, 4.07, 34.12], [-8.28, 4.05, 34.12], [-0.85, 0.65, 32.18], [-1.74, 5.19, 32.15], [-0.64, 3.99, 30.36], [-8.13, 3.94, 30.07], [-0.75, 0.42, 28.93], [-1.13, 4.98, 28.21], [-3.9, 1.47, 45.69], [-4.91, 6.21, 46.32], [-4.16, 5.2, 44.23], [-4.99, 2.92, 44.13], [-4.14, 1.8, 42.12], [-1.69, 1.77, 42.17], [-4.15, 5.2, 40.15], [-4.99, 2.92, 40.15], [-4.15, 1.81, 38.14], [-1.7, 1.79, 38.14], [-4.15, 5.2, 36.13], [-4.99, 2.92, 36.13], [-4.15, 1.81, 34.12], [-1.7, 1.79, 34.12], [-4.23, 5.29, 31.98], [-4.98, 2.96, 32.13], [-4.39, 1.78, 30.08], [-1.89, 1.88, 30.29], [-3.11, 4.24, 27.2], [-5.15, 3.06, 28.06]], "largest_force_eV_per_A": 0.032}, "notes_on_the_results": {"warnings": ["The joined cell has rearranged, moving an atom of Zn in ZnSe by 1.7 Å, and another search could end elsewhere."]}, "run_times": ["structure search with the learned potential PET-MAD and D3 (172 atoms): 400 s on 16 vCPUs (AMD EPYC).", "r²SCAN+rVV10 potentials and edges of a bulk crystal in our DFT code, 2 runs (2 to 8 atoms): 4 to 5 s each on 16 vCPUs (AMD EPYC, Intel Xeon).", "HSE06 band edges of a bulk crystal in our DFT code, 2 runs (2 to 8 atoms): 5 to 6 s each on 16 vCPUs (AMD EPYC).", "r²SCAN+rVV10 relaxation of a slab in our DFT code, 3 runs (60 to 172 atoms): 35 to 1,155 s each on 16 vCPUs (AMD EPYC, Intel Xeon).", "r²SCAN+rVV10 single point of a slab in our DFT code, 3 runs (60 to 172 atoms): 22 to 236 s each on 16 vCPUs (AMD EPYC)."]}